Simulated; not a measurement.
{"formula": "TaNbSe4", "space_group": "P-6m2", "property": "Bader charges", "method": {"name": "r²SCAN+rVV10, with Bader's analysis of the density", "program": "our DFT code", "known_error": "In our tests on over 100 crystals, our DFT code's and VASP's mean charges of an element differed by 0.01 e in the median, and by about 0.3 e at most, in perchlorates, where our DFT code's match a calculation with all the electrons."}, "notes": ["Sites are numbered by element in the order of the structure's list, and are given only where an element's atoms differ by 0.05 e or more.", "A Bader charge is not an oxidation state: in a salt it's usually smaller, and in an alloy it also counts how the atoms share the space.", "Our own script averages the atoms' charges, and gives any maximum of the density on a bond between two like atoms of a non-metal or metalloid to those atoms.", "The values leave out spin–orbit coupling.", "The remaining notes are on the crystal's structure and ground state.", "r²SCAN+rVV10 can choose the wrong magnetic order, or give one to a crystal that really has none."], "caution": "The crystal's structure or ground state is in some doubt; see the notes after the results.", "values": {"mean_charges_e": {"Ta": 1.64, "Nb": 1.53, "Se": -0.79}, "charges_of_unlike_sites_e": {"Se1": -0.82, "Se2": -0.77}, "mean_basin_volumes_Å3": {"Ta": 14.0, "Nb": 13.8, "Se": 26.5}}, "structure": {"cell": {"a": 3.461, "c": 12.892}, "sites": [["Ta", "1a", 0, 0, 0], ["Nb", "1b", 0, 0, 0.5], ["Se", "2h", "1/3", "2/3", 0.129], ["Se", "2i", "2/3", "1/3", 0.3704]], "relaxed_in": "r²SCAN+rVV10", "starting_structure": "a guess, made by putting other elements into another crystal's structure, and relaxing or resizing it with learned potentials"}, "ground_state": {"method": "r²SCAN+rVV10", "program": "our DFT code", "energy_above_hull_meV_per_atom": 0, "magnetic_order": "antiferromagnetic"}, "notes_on_the_results": {"notes": ["The remaining notes are on the crystal's structure and ground state.", "In its magnetic order, a distortion shifts atoms by up to 0.01 Å, which is averaged out in the structure that is given.", "Calculated moments can open a gap as narrow as this crystal's in one that is really a metal, as r²SCAN's do in TaSe₂, though a real gap may also be wider."]}, "run_times": {"this_property": ["Our DFT code, r²SCAN+rVV10 single point with Bader charges (24 atoms, 192 k-points, spin-polarised): 5.1 min on 16 vCPUs (AMD EPYC)."]}}